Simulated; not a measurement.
{"subject": "a clean grain boundary", "material": "WC (WC type)", "boundary": "(33-61) twin boundary", "method": "Plane-wave PAW DFT in our DFT code, at 0 K, without vibrations or spin–orbit coupling. The cell is a periodic bicrystal of 100 atoms, with two equivalent boundaries about 12 Å apart. r²SCAN relaxed its atoms (to 0.01 eV/Å, from a shaken start in place of the program's test for saddles) and its third vector, with the other two held at r²SCAN's bulk lattice. The boundary's energy is the bicrystal's excess over the perfect crystal, on the same k-points in the plane. The work of separation is the energy to part one boundary into two faces in the same repeat, so it has no plastic work and no larger reconstruction. The faces are as the cut leaves them, and may keep part of the boundary. r²SCAN relaxed the faces on a coarser mesh, and their energy is on the bicrystal's. The values in PBEsol and RPBE are single points on r²SCAN's structures, scaled evenly to each method's own bulk volume. The bicrystal's mesh has 80 k-points, a Gaussian smearing of 0.15 eV is extrapolated to none, and the smooth cutoff's middle is 450 eV in r²SCAN, 450 eV in PBEsol and 450 eV in RPBE. The search for lower electronic states was on for these energies.", "search": "Potentials only proposed the structures. 1,197 trials, many with annealing, varied the grains' slide and the boundary's number of atoms, in repeats of up to 2 coincidence cells, at the crystal's own composition. Most ran on the learned potential NEP89, and the learned potential PET-MAD ranked the best. The first two searches, which were independent, ended on the same energy. r²SCAN relaxed 4 candidates, and this is the lowest that ended soundly, or the simplest within 0.003 J/m² plus 0.7% of it. The cut is the weakest that the potential found among 95 flat and wavy ones.", "lab_check": "Our energies of conducting compounds' boundaries have no lab check, as we found no usable measurement.", "our_tests": "These are of samples from all our crystals. Of 62 boundaries searched again, about three times as long and from other seeds, 4 fell by 3 to 5% in energy and no other by over 1%. In 30, grains 1.7 times as thick changed the energy by 1.3% on average (at most 6.5%), and the excess volume by 0.03 Å (10% of its mean). Relaxing 13 again, with no symmetry and the program's own tolerances and test for saddles, left 12 within 0.5%, while one grain of the other transformed. On six, VASP's r²SCAN was within 3% of our DFT code's in the work of separation, and in the energy within 4%, or 0.003 J/m² for a twin of 0.02.", "doubts": ["Its work of separation is an upper bound, as a larger repeat or a further search may find a weaker cut."], "geometry": {"relation": "The upper grain is the lower one turned by 180° about the boundary's normal.", "disorientation_deg": 63, "lower_grain's_directions": {"x": "[1-100]", "y": "[1 1 -2 -18]"}, "r²SCAN_lattice_constants_A": [2.913, 2.913, 2.836], "in_series": ["twins by 180° on planes through [1-100], at 161° (twice the plane's angle to (0001))", "twins by 180° about the boundary's normal"]}, "boundary_energy_J_m2": {"r²SCAN": 4.331, "PBEsol": 4.407, "RPBE": 3.968}, "work_of_separation_J_m2": {"r²SCAN": 4.2, "PBEsol": 4.49, "RPBE": 3.51}, "agreement": "The methods agree on the sign of the boundary's energy, and span 10% of r²SCAN's value. The methods agree on the sign of the work of separation, and span 23% of r²SCAN's value.", "r²SCAN_plain_faces": {"about": "r²SCAN relaxed the perfect crystal's slab, 14 Å thick or more and in its smallest repeat, at the flat cut on this plane that the potential found weakest. Where the grains' planes differ, it's the mean of their two slabs. The work to those faces is the work of that cleaving less the boundary's energy.", "work_of_cleaving_the_perfect_crystal_J_m2": 8.53, "work_of_separation_to_those_faces_J_m2": 4.19}, "r²SCAN_form": {"about": "A bond joins unlike atoms within 2.75 Å, so any between like atoms go uncounted. An atom is disturbed if its nearest shells, of twelve or more atoms, lie, as a root mean square, over a tenth of the shortest bond from their places in either grain. A hole's radius is the distance from its middle to the nearest nucleus. Counts are for one boundary.", "excess_volume_A3_per_A2": 0.39, "repeat_in_coincidence_cells": 1, "repeat's_area_A2": 43.5, "the_boundary's_plane_is": "no mirror or glide plane", "disturbed_atoms_per_nm2": 55.1, "net_bonds_missing_per_nm2": 18.4, "bonds_cut_in_separation_per_nm2": 11.5, "shortest_distances_A": {"bicrystal": {"C–C": 2.4, "C–W": 2.01, "W–W": 2.6}, "bulk": {"C–C": 2.84, "C–W": 2.2, "W–W": 2.84}}, "roomiest_hole's_radius_A": {"bicrystal": 2.07, "bulk": 1.82}}, "r²SCAN_sites": {"about": "The 12 most disturbed of the boundary's unlike sites, and then the bulk's.", "columns": ["element", "height_over_the_boundary_A", "in_each_repeat", "bonds", "shortest_bond_A", "mean_bond_A", "voronoi_volume_A3", "bader_charge_e"], "rows": [["C", 0.31, 1, 4, 2.04, 2.21, 13.9, -1.25], ["C", -0.83, 1, 5, 2.08, 2.12, 9.9, -1.35], ["W", -0.48, 1, 4, 2.01, 2.12, 12.4, 1.11], ["C", 0.99, 1, 5, 2.01, 2.09, 9.7, -1.43], ["W", 0.61, 1, 5, 2.1, 2.21, 11.4, 1.13], ["W", -1.46, 1, 5, 2.04, 2.11, 10.6, 1.46], ["C", 1.22, 1, 5, 2.14, 2.18, 11.3, -1.39], ["W", 1.38, 1, 5, 2.05, 2.16, 11.6, 1.51], ["W", 0.91, 1, 5, 2.13, 2.19, 12.2, 1.22], ["C", -1.52, 1, 6, 2.11, 2.23, 11.7, -1.47], ["W", -0.72, 1, 5, 2.1, 2.21, 12.6, 1.43], ["C", -1.22, 1, 4, 2.1, 2.12, 12.5, -1.3], ["W", "bulk", null, 6, 2.2, 2.2, 10.4, 1.49], ["C", "bulk", null, 6, 2.2, 2.2, 10.4, -1.49]]}, "r²SCAN_other_forms": [{"repeat_in_coincidence_cells": 1, "boundary_energy_J_m2": 4.37, "excess_volume_A3_per_A2": 0.45}, {"repeat_in_coincidence_cells": 1, "boundary_energy_J_m2": 4.41, "excess_volume_A3_per_A2": 0.37}], "r²SCAN_structure": {"about": "The relaxed bicrystal, in Cartesian Å. One boundary lies at z = 12.36, and the other at about 0.", "cell": [[5.045, 0.0, 0.0], [2.522, 8.631, 0.0], [0.0, 0.0, 24.711]], "atoms": ["C 4.94 1.57 0.31", "W 6.10 8.46 0.61", "W 6.13 5.60 0.91", "C 2.60 7.10 0.99", "C 2.77 4.18 1.22", "W 1.13 2.82 1.38", "C 2.66 1.34 1.77", "W 1.02 0.03 1.99", "C 5.23 7.21 2.19", "W 3.57 5.83 2.38", "C 5.29 4.42 2.58", "W 3.60 3.02 2.83", "C 5.27 1.67 3.12", "W 3.57 0.24 3.39", "C 2.75 7.47 3.62", "W 6.11 6.06 3.83", "C 2.77 4.66 4.05", "W 1.07 3.28 4.29", "C 2.75 1.90 4.55", "W 1.07 0.49 4.80", "C 5.27 7.71 5.04", "W 3.59 6.31 5.26", "C 5.28 4.92 5.50", "W 3.60 3.52 5.74", "C 5.28 2.13 5.98", "W 3.59 0.73 6.23", "C 2.75 7.96 6.46", "W 6.11 6.56 6.70", "C 2.75 5.16 6.93", "W 6.12 3.77 7.18", "C 2.76 2.38 7.42", "W 1.07 0.97 7.64", "C 5.27 8.20 7.90", "W 3.59 6.80 8.11", "C 5.28 5.41 8.38", "W 3.60 4.02 8.62", "C 5.27 2.63 8.82", "W 3.58 1.22 9.10", "C 2.74 8.46 9.32", "W 6.11 7.04 9.60", "C 2.74 5.63 9.84", "W 6.11 4.28 10.09", "C 2.76 2.89 10.29", "W 1.06 1.49 10.45", "C 2.67 0.08 10.84", "W 3.59 7.28 10.89", "C 5.17 5.89 11.13", "C 5.22 3.06 11.52", "W 3.69 4.49 11.64", "W 3.60 1.65 11.88", "C 2.62 7.06 12.67", "W 1.47 0.17 12.97", "W 1.44 3.03 13.27", "C 4.97 1.53 13.35", "C 4.80 4.45 13.57", "W 6.44 5.82 13.73", "C 4.91 7.30 14.13", "W 6.55 8.60 14.35", "C 2.34 1.42 14.54", "W 4.00 2.80 14.74", "C 2.28 4.21 14.94", "W 3.97 5.61 15.18", "C 2.30 6.96 15.47", "W 4.00 8.39 15.75", "C 4.82 1.17 15.98", "W 1.45 2.57 16.18", "C 4.80 3.97 16.41", "W 6.49 5.35 16.65", "C 4.82 6.73 16.91", "W 6.50 8.14 17.16", "C 2.29 0.92 17.39", "W 3.97 2.32 17.62", "C 2.29 3.71 17.85", "W 3.97 5.11 18.09", "C 2.29 6.50 18.34", "W 3.97 7.90 18.58", "C 4.82 0.67 18.81", "W 1.45 2.07 19.06", "C 4.82 3.47 19.29", "W 1.45 4.86 19.53", "C 4.81 6.26 19.77", "W 6.49 7.66 20.00", "C 2.29 0.43 20.26", "W 3.98 1.83 20.47", "C 2.29 3.22 20.74", "W 3.97 4.61 20.97", "C 2.30 6.00 21.18", "W 3.99 7.41 21.45", "C 4.82 0.18 21.67", "W 1.46 1.59 21.96", "C 4.83 3.00 22.19", "W 1.46 4.35 22.44", "C 4.81 5.74 22.64", "W 6.50 7.14 22.81", "C 4.90 8.56 23.19", "W 3.97 1.35 23.25", "C 2.40 2.74 23.49", "C 2.35 5.57 23.88", "W 3.88 4.14 23.99", "W 3.96 6.98 24.24"]}, "notes_on_the_results": {"doubts": ["In r²SCAN and RPBE the cleaved cell is spin-polarised."]}, "run_times": ["search for the boundary's low forms, on the learned potential NEP89 (in LAMMPS) and the learned potential PET-MAD, 2 runs: 1,032 to 1,267 s each on 16 vCPUs (AMD EPYC).", "r²SCAN relaxation of the bulk, in our DFT code (2 atoms): 23 s on 16 vCPUs (AMD EPYC).", "r²SCAN relaxation of one form of the boundary, with single points of it and of the perfect crystal, in our DFT code, 3 runs (100 atoms): 326 to 697 s each on 16 vCPUs (AMD EPYC, Intel Xeon).", "r²SCAN relaxation of one form of the boundary, with single points of it and of the perfect crystal, in our DFT code (204 atoms): 2,046 s on 32 vCPUs (Intel Xeon).", "r²SCAN single points of the bicrystal and the perfect crystal, in our DFT code, 3 runs (100 atoms): 44 to 50 s each on one H100.", "search for the weakest cut, on the learned potential PET-MAD (100 atoms): 159 s on 16 vCPUs (AMD EPYC).", "r²SCAN relaxation and single point of the cleaved cell, in our DFT code, 2 runs (60 to 100 atoms): 108 to 174 s each on one H100.", "PBEsol relaxation of the bulk, in our DFT code (2 atoms): 26 s on 16 vCPUs (AMD EPYC).", "PBEsol single points of the bicrystal and the perfect crystal, in our DFT code (100 atoms): 25 s on one H100.", "PBEsol single point of the cleaved cell, in our DFT code (100 atoms): 29 s on one H100.", "RPBE relaxation of the bulk, in our DFT code (2 atoms): 22 s on 16 vCPUs (AMD EPYC).", "RPBE single points of the bicrystal and the perfect crystal, in our DFT code (100 atoms): 35 s on one H100.", "RPBE single point of the cleaved cell, in our DFT code (100 atoms): 82 s on one H100.", "search for the perfect crystal's weakest flat cut, on the learned potential PET-MAD (60 atoms): 36 s on 8 vCPUs (AMD EPYC)."]}